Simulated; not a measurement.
{"series": "Wet etching by H₃O⁺ (hydrolysis), with 3 further water molecules: Si(SiH₃)–H, with H or F on the centre", "what_changes": "the number of F groups on the centre", "about": "These values are gathered from the members' own records, and the series may have further members that aren't given here. A pair of members is compared in the methods that have both. The methods disagree on it if two put it in opposite orders, each by more than any stated margin, and it's otherwise too close to tell if one is within that margin. Signs are counted likewise. A percentage is null where the mean size is within the margin. Agreement between methods doesn't show that they're right.", "quantities": [{"quantity": "the free-energy barrier at 25 °C, in kJ/mol, as the largest rise from the separate reactants, their complex or an intermediate", "methods_and_checks": ["Each cluster is a free molecule, whose name gives the bond that breaks after a dash, or as atoms 1 and 2 of its SMILES, and one step's rate isn't a film's etch rate. The functionals' values are def2-TZVPD single points by PySCF 2.15.1, in SMD water unless another continuum is named, on B3LYP-D4's structures, which a learned potential proposed, and with B3LYP-D4's vibrations. Any CCSD(T) is Psi4 1.11's DLPNO, with MP2's correction to the basis limit and ωB97M-V's solvation. The separate reactants are the cluster alone, and the etchant with its waters, each at 1 mol/L but for water, which is pure. Every method's barrier is along the path whose top is the lowest found by ωB97M-V, though it may start from a minimum beside that path, and every method's highest free energy is on that same path, which needn't be the lowest by the other methods. These calculations missed their check against measurements. ωB97M-V's barriers are 13 kJ/mol (17%) off on average for molecules in water, and order 49 of 53 clearly different pairs rightly, but its differences are about as far off as the measured ones are large. Against films' etch rates it's 27 kJ/mol (30%) off for Si, Ge and their compounds, and 44 (54%) too low for metals' oxides. It orders only 24 of 35 clear pairs of films rightly, and wrongly makes nitride faster than silica in dilute HF, and Ge slower than Si in H₂O₂.", "H₃O⁺ has to stay beside the bond, and one of its own few waters attacks, so its barrier is probably higher than in a bath. ", "Water's own path also runs in such a bath, so a barrier above water's doesn't mean that this etchant slows the step."], "members": [{"member": "SiH₂(SiH₃)–H", "note": "Direct. Its record lists a doubt.", "PBE0-D3(BJ)": 127.0, "r²SCAN-D4": 119.5, "LC-ωPBE-D3(BJ)": 135.1, "CCSD(T)": 142.7, "ωB97M-V in C-PCM": 132.8}, {"member": "Si(SiH₃)F₂–H", "note": "Associative.", "PBE0-D3(BJ)": 90.8, "r²SCAN-D4": 77.8, "LC-ωPBE-D3(BJ)": 101.5, "CCSD(T)": 113.7, "ωB97M-V in C-PCM": 115.7}]}, {"quantity": "the path's highest free energy above the separate reactants at 25 °C, in kJ/mol", "methods_and_checks": ["Each cluster is a free molecule, whose name gives the bond that breaks after a dash, or as atoms 1 and 2 of its SMILES, and one step's rate isn't a film's etch rate. The functionals' values are def2-TZVPD single points by PySCF 2.15.1, in SMD water unless another continuum is named, on B3LYP-D4's structures, which a learned potential proposed, and with B3LYP-D4's vibrations. Any CCSD(T) is Psi4 1.11's DLPNO, with MP2's correction to the basis limit and ωB97M-V's solvation. The separate reactants are the cluster alone, and the etchant with its waters, each at 1 mol/L but for water, which is pure. Every method's barrier is along the path whose top is the lowest found by ωB97M-V, though it may start from a minimum beside that path, and every method's highest free energy is on that same path, which needn't be the lowest by the other methods. These calculations missed their check against measurements. ωB97M-V's barriers are 13 kJ/mol (17%) off on average for molecules in water, and order 49 of 53 clearly different pairs rightly, but its differences are about as far off as the measured ones are large. Against films' etch rates it's 27 kJ/mol (30%) off for Si, Ge and their compounds, and 44 (54%) too low for metals' oxides. It orders only 24 of 35 clear pairs of films rightly, and wrongly makes nitride faster than silica in dilute HF, and Ge slower than Si in H₂O₂.", "H₃O⁺ has to stay beside the bond, and one of its own few waters attacks, so its barrier is probably higher than in a bath. ", "Water's own path also runs in such a bath, so a barrier above water's doesn't mean that this etchant slows the step."], "members": [{"member": "SiH₂(SiH₃)–H", "PBE0-D3(BJ)": 127.0, "r²SCAN-D4": 119.5, "LC-ωPBE-D3(BJ)": 135.1, "CCSD(T)": 142.7, "ωB97M-V in C-PCM": 132.8}, {"member": "Si(SiH₃)F₂–H", "PBE0-D3(BJ)": 90.8, "r²SCAN-D4": 77.8, "LC-ωPBE-D3(BJ)": 101.5, "CCSD(T)": 113.7, "ωB97M-V in C-PCM": 115.7}]}]}